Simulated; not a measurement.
{"formula": "AgCrF7", "space_group": "Pnma", "property": "effective masses", "method": {"name": "r²SCAN without spin–orbit coupling or phonons, as the bare bands' conductivity masses, averaged over each edge's carriers at 300 K", "program": "The DFT code and BoltzTraP2 26.3.1"}, "notes": ["A carrier's mass is the harmonic mean over directions.", "The distance to the next band is the least at one k-point, among the states within 0.1 eV of the edge.", "The moments are held in their order, which a real crystal may have lost at 300 K. Another order, even of nearly the same energy, can halve or double a heavy mass.", "Values are capped at 50 mₑ. A heavier mass is only rough, and the interpolation's noise can make it far too light.", "Coordinates of k are in the reciprocal axes of the conventional cell.", "The remaining notes are on the crystal's structure and ground state.", "r²SCAN can choose the wrong magnetic order, or give one to a crystal that really has none."], "caution": "Some of these results are doubtful; see the notes after them.", "structure": {"cell": {"a": 7.7, "b": 6.898, "c": 9.876}, "sites": [["Ag", "4c", 0.1489, 0.25, 0.2419], ["Cr", "4c", 0.3062, 0.25, 0.5624], ["F", "4c", 0.1066, 0.25, 0.6357], ["F", "4c", 0.4019, 0.25, 0.1865], ["F", "4c", 0.5144, 0.25, 0.4898], ["F", "8d", 0.1199, 0.5667, 0.1784], ["F", "8d", 0.2418, 0.0711, 0.4425]], "relaxed_in": "r²SCAN", "starting_structure": "a guess, made by putting other elements into another crystal's structure, and relaxing or resizing it with learned potentials"}, "values": {"electron_mass_mₑ": "over 50", "electron_masses_by_direction_mₑ": {"along c": "over 50", "along a": "over 50", "along b": "over 50"}, "electron_density_of_states_mass_mₑ": 18, "effective_density_of_conduction_states_at_300_K_per_cm3": 2e+21, "conduction_bottom_at": "zone-boundary point k = (0.5, 0, 0)", "distance_to_the_next_conduction_band_of_its_spin_eV": 0.0, "hole_mass_mₑ": 9.7, "hole_masses_by_direction_mₑ": {"along b": 5.2, "along c": 8.8, "along a": "over 50"}, "hole_density_of_states_mass_mₑ": 18, "effective_density_of_valence_states_at_300_K_per_cm3": 1.8e+21, "valence_top_at": "near k = (0.5, 0.29, 0.04)", "distance_to_the_next_valence_band_of_its_spin_eV": 0.0}, "ground_state": {"method": "r²SCAN", "program": "dft", "energy_above_hull_meV_per_atom": 10, "magnetic_order": "antiferromagnetic"}, "notes_on_the_results": {"notes": ["Electrons, whose edge lies at the zone-boundary point k = (0.5, 0, 0): 77 mₑ along c, 87 along a and 160 along b, with a harmonic mean of 98. Their density-of-states mass, with all bands and valleys, is 18.2 mₑ. At the edge's own wavevector, the next band of its spin lies 0.07 eV higher. Among the states within 0.1 eV of the edge, that vertical distance falls to zero.", "Holes, whose edge lies at a point near k = (0.5, 0.29, 0.04): 5.23 mₑ along b, 8.76 along c and over 320 along a, with a harmonic mean of 9.73. Their density-of-states mass, with all bands and valleys, is 17.5 mₑ. At the edge's own wavevector, the next band of its spin lies 0.14 eV lower. Among the states within 0.1 eV of the edge, that vertical distance falls to zero.", "HSE06 puts the valence top at zone-boundary point k = (0.5, 0.5, 0), so the holes' masses may differ from these.", "The gap of these bands, 0.66 eV, is well under HSE06's, 2.37, but HSE06 can overstate the gaps of such compounds, so either may be the nearer.", "The remaining notes are on the crystal's structure and ground state.", "Without a U, the gap in r²SCAN of a compound with moments on an open d shell can be several times too narrow."], "on_the_method": {"known_error": "We have no test on magnets or on bands as narrow as its electrons' and holes', whose masses depend strongly on the functional, and whose real carriers often hop as small polarons."}}, "run_times": {"this_property": ["r²SCAN single point with band energies, 8 runs (36 atoms, 72 k-points, spin-polarised): from 49 s (bands at 1 k-point) to 4.4 min (bands at 160 k-points) on 16 vCPUs (AMD EPYC), summing to 23 min.", "BoltzTraP2, band interpolation and Boltzmann transport (36 atoms, 20 bands, 398 irreducible k-points): 7 s on 4 vCPUs (AMD EPYC).", "Together these used 6.1 vCPU-hours."]}}